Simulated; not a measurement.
{"formula": "Sr6N2Te3", "space_group": "R-3c", "property": "lattice thermal conductivity", "of": {"temperature_K": 300}, "method": {"name": "the phonons' Boltzmann equation with three-phonon, four-phonon and isotope scattering, and wave-like tunnelling between branches, on forces from r²SCAN+rVV10", "program": "The DFT code, phono3py 4.13 and FourPhonon 1.3, with our own scripts for the force constants", "known_error": "In our test of r²SCAN near 300 K on 44 crystals that are bonded in three dimensions, it lay typically 13% above single crystals' measured values and 50% above polycrystals', and one in ten was off by a factor of 2."}, "notes": ["The crystal is taken as perfectly ordered, and any mixing of its elements on one kind of site, as in a solid solution, would usually lower the conductivity, and greatly if their masses differ widely.", "The conductivity is a mean over directions, for the perfect lattice as it is at 0 K, whether or not that survives to this temperature.", "The force constants were fitted to the forces in 64 randomly displaced supercells, with Born charges found by perturbation theory with r²SCAN.", "The strongest bonds set the cubic forces' share, which says little of a loosely held atom.", "The carriers' medians are weighted by the heat that each mode carries, and that of the free path needn't be the product of the other two. These medians follow whichever modes still carry the heat, so more scattering can raise them.", "Branches are counted from the lowest at each wavevector.", "The phonons' mesh has 375 wavevectors, and a listed mode's share of the heat is that of all its equivalent wavevectors together. The modes nearest Γ also stand for the longer waves that the mesh misses, so their shares, and those of the lowest frequencies, depend on the mesh.", "Tunnelling between branches is in the conductivity, and is left out of the shares of the heat and of the medians.", "Wavevectors q are in the reciprocal axes of the conventional cell.", "The values leave out spin–orbit coupling.", "The remaining notes are on the crystal's structure and ground state.", "The gap in r²SCAN+rVV10 is typically 20 to 30% too narrow, by our tests."], "values": {"conductivity_W_per_m_K": 1.6, "conductivity_by_axis_W_per_m_K": {"a": 1.4, "b": 1.4, "c": 2.0}, "isotopically_pure_conductivity_W_per_m_K": 1.6, "conductivity_in_100_nm_grains_W_per_m_K": 1.3, "conductivity_by_axis_within_one_100_nm_grain_W_per_m_K": {"a": 1.1, "b": 1.1, "c": 1.7}, "frequency_below_which_heat_is_carried_in_100_nm_grains_cm-1": {"50%": 48, "90%": 149}, "percent_of_heat_by_the_lowest_three_branches_in_100_nm_grains": 56, "lattice_thermal_diffusivity_mm2_per_s": 1.2, "isochoric_heat_capacity_MJ_per_m3_K": 1.35, "heat_carriers": {"median_free_path_nm": 22, "median_speed_km_per_s": 2.2, "median_lifetime_ps": 9.3, "percent_of_heat_capacity_that_carries_half_the_heat": 0.92}, "frequency_below_which_heat_is_carried_cm-1": {"50%": 40, "90%": 125}, "percent_of_heat_by_frequency_cm-1": {"0 to 50": 65, "50 to 100": 17, "100 to 150": 10, "150 to 200": 2, "200 to 250": 0, "250 to 300": 2, "over 300": 4}, "percent_of_heat_by_branch": {"1": 19, "2": 24, "3": 24, "4": 1, "5": 1, "6": 1, "7 to 66": 31}, "modes_that_carry_the_most_heat": [{"branch": 3, "at": "q = (1/5, 0, 0)", "equivalent_wavevectors": 6, "frequency_cm-1": 25, "speed_km_per_s": 4.0, "lifetime_ps": 28, "percent_of_heat": 6.4}, {"branch": 2, "at": "q = (1/5, 0, 0)", "equivalent_wavevectors": 6, "frequency_cm-1": 15, "speed_km_per_s": 2.4, "lifetime_ps": 44, "percent_of_heat": 3.7}, {"branch": 1, "at": "q = (1/5, 0, 0)", "equivalent_wavevectors": 6, "frequency_cm-1": 13, "speed_km_per_s": 2.1, "lifetime_ps": 44, "percent_of_heat": 2.8}, {"branch": 3, "at": "q = (1/5, 0, 1/5)", "equivalent_wavevectors": 6, "frequency_cm-1": 30, "speed_km_per_s": 3.6, "lifetime_ps": 18, "percent_of_heat": 2.7}, {"branch": 3, "at": "q = (0, 0, 1/5)", "equivalent_wavevectors": 2, "frequency_cm-1": 22, "speed_km_per_s": 4.3, "lifetime_ps": 35, "percent_of_heat": 2.5}, {"branch": 2, "at": "q = (1/5, 0, 1/5)", "equivalent_wavevectors": 6, "frequency_cm-1": 21, "speed_km_per_s": 2.7, "lifetime_ps": 29, "percent_of_heat": 2.4}, {"branch": 2, "at": "q = (0, 1/5, 1/5)", "equivalent_wavevectors": 6, "frequency_cm-1": 21, "speed_km_per_s": 2.6, "lifetime_ps": 30, "percent_of_heat": 2.4}, {"branch": 3, "at": "q = (0, 1/5, 1/5)", "equivalent_wavevectors": 6, "frequency_cm-1": 30, "speed_km_per_s": 3.6, "lifetime_ps": 15, "percent_of_heat": 2.2}], "heat_capacity_weighted_anharmonic_linewidth_percent_of_frequency": 2.6, "cubic_forces_at_classical_thermal_displacements_percent_of_harmonic": 16, "four_phonon_percent_of_heat_carrying_phonons_scattering": 7, "tunnelling_percent_of_conductivity": 14}, "structure": {"cell": {"a": 12.637, "c": 13.842}, "sites": [["Sr", "36f", 0.0253, 0.1638, 0.3807], ["N", "6a", 0, 0, 0.25], ["N", "6b", 0, 0, 0], ["Te", "18e", 0.3799, 0, 0.25]], "relaxed_in": "r²SCAN+rVV10", "starting_structure": "a guess, made by putting other elements into another crystal's structure, and relaxing or resizing it with learned potentials"}, "ground_state": {"method": "r²SCAN+rVV10", "program": "dft", "energy_above_hull_meV_per_atom": 0, "magnetic_order": "none"}, "notes_on_the_results": {"notes": ["The conductivity would be 7% higher without four-phonon scattering, and unchanged in the relaxation-time approximation.", "Our own correction for the longest sound waves, which phono3py's mesh samples poorly, gives 11% of the conductivity.", "The grains' walls are taken to scatter every phonon. The conductivity in grains includes 0.22 W/(m K) of tunnelling, which was calculated again with the walls' scattering added to the modes' widths. The values by axis within one grain include tunnelling.", "Tunnelling isn't calculated again for the mean values without four-phonon scattering and with one isotope of each element, but is held at 0.22 W/(m K).", "By the fitted force constants, the lowest optical mode at Γ is 59 cm⁻¹, with 58% of its kinetic energy on Sr and 41% on Te; and the lowest mode of the waves that double the cell, at q = (1/2, 0, 1/2), is 40 cm⁻¹, moving the atoms mostly perpendicular to c, with 57% of its kinetic energy on Sr and 41% on Te. A mode can be low because its atoms are heavy, so these shares needn't show which atom is held most loosely.", "A separate calculation of its harmonic spectrum, by frozen waves, found no imaginary mode at its own wavevectors."]}, "run_times": {"this_property": ["Drawing of randomly displaced supercells: 2 s on 4 vCPUs (Intel Xeon).", "r²SCAN+rVV10 single point, 66 runs: from 7 s (66 atoms, 2 k-points) to 68 s (110 atoms, 4 k-points) on 16 vCPUs, summing to 27 min.", "r²SCAN+rVV10 single point, 2 runs (66 atoms, 1 k-point): 55 s each on 4 vCPUs (Intel Xeon).", "r²SCAN DFPT permittivity and Born charges with their ground state (22 atoms, 32 k-points, further k-points of its own for the field's response): 31 s on 16 vCPUs (AMD EPYC).", "phono3py and FourPhonon, phonon Boltzmann transport with three-phonon scattering and randomly sampled four-phonon processes, after a fit of force constants to given forces (22 atoms, 375 three-phonon q-points): 6.2 min on 16 vCPUs (Intel Xeon).", "Together these used 9.1 vCPU-hours."]}}